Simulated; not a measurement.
{"formula": "FeP4", "space_group": "C2/c", "property": "orbital make-up of the electronic states", "method": {"name": "r²SCAN, with Löwdin's projections of the states", "program": "our DFT code", "known_error": "In our tests on 61 crystals, our DFT code and VASP agreed within 0.05 eV on a centre and 1 point on a share nine times in ten, but another choice of orbitals often changes a share by 10 to 60% of itself, and typically moves a centre by 0.1 eV, or by 0.3 for an early metal's d and 0.7 for a metal's p."}, "notes": ["Our DFT code projects the states on free atoms' orbitals, made orthogonal by Löwdin's method, and our own script averages over energy, so counts and shares are approximate.", "A shell's centre is the mean energy of the middle 80% of its filled states, over all its element's atoms, and its marks are the means around their 10% and 90% points. Its count includes its share of the bonds, so a formally empty shell has one too.", "Energies are from the valence-band top, and states are counted down to −12 eV, or −17 for P 3p. A shell may have gaps between its marks, so its centre is a mean and needn't be a level. Weight in a distant band can pull a mark far out, and the centre too.", "The shares of the highest filled and the lowest empty state are means over any states that are degenerate with them. Those within 0.3 eV can differ, since a flatter band nearby can outweigh that state.", "The rest of the states lies in shells that aren't named, such as most elements' outer s, or in no orbital, as between the atoms. Most metals' empty p shells aren't projected on, so their neighbours' counts and shares take in part of that weight.", "The remaining notes are on the crystal's structure and ground state.", "A crystal with this formula and space group has been made, but this one began from another, predicted structure, and needn't have the same arrangement of atoms."], "structure": {"cell": {"a": 5.042, "b": 10.379, "c": 16.743, "beta": 97.46}, "sites": [["Fe", "4e", 0, 0.0099, 0.25], ["Fe", "8f", 0.1708, 0.1647, 0.5847], ["P", "8f", 0.0305, 0.4828, 0.4342], ["P", "8f", 0.0592, 0.1779, 0.4501], ["P", "8f", 0.1053, 0.0079, 0.8842], ["P", "8f", 0.1334, 0.3116, 0.9004], ["P", "8f", 0.2123, 0.3424, 0.7727], ["P", "8f", 0.2145, 0.3532, 0.278]], "relaxed_in": "r²SCAN", "starting_structure": "a guess, made by putting other elements into another crystal's structure, and relaxing or resizing it with learned potentials"}, "values": {"filled_shells": {"Fe 3d": {"electrons_per_atom": 7.1, "centre_eV": -1.67, "lower_mark_eV": -4.3, "upper_mark_eV": -0.4}, "P 3p": {"electrons_per_atom": 3.4, "centre_eV": -4.65, "lower_mark_eV": -10.5, "upper_mark_eV": -1.5}}, "shares_within_0.3_eV_of_the_valence_band_top_percent": {"Fe 3d": 56, "P 3p": 37, "the rest": 7}, "shares_within_0.3_eV_of_the_conduction_band_bottom_percent": {"Fe 3d": 37, "P 3p": 35, "the rest": 28}, "shares_of_the_highest_filled_state_percent": {"P 3p": 69, "Fe 3d": 24, "the rest": 6}, "shares_of_the_lowest_empty_state_percent": {"Fe 3d": 50, "P 3p": 27, "the rest": 23}}, "ground_state": {"method": "r²SCAN", "program": "our DFT code", "energy_above_hull_meV_per_atom": 0, "magnetic_order": "none"}, "notes_on_the_results": {"notes": ["The remaining notes are on the crystal's structure and ground state.", "At its size, the gap in r²SCAN is typically 20 to 40% too narrow, by our tests, and can be under half the real one."]}, "run_times": {"this_property": ["Our DFT code, r²SCAN single point with density of states (30 atoms, 108 k-points, 576-point k-mesh for the density of states): 76 s on 16 vCPUs (AMD EPYC)."]}}